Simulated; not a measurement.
{"material": "Fd-3m LaMg₂(111) on Pnma Cd₂GeAs₄(001)", "family": "metals on semiconductors and insulators", "design": {"substrate": "Cd2GeAs4", "film": "LaMg2", "fit": 1}, "method": "One abrupt interface between two stoichiometric slabs in vacuum, at 0 K, with the film strained to the substrate. Indices are on the axes of each space group's standard setting. Each crystal was relaxed beforehand in r²SCAN+rVV10 in VASP. The learned potential PET-MAD ranked its faces and endings, and with D3 chose the arrangement, and but for magnetic metals and some other magnets set the film's thinning and inner displacements and each slab's far face, which DFT holds as they are. r²SCAN+rVV10 in our DFT code (PAW, 480 eV, dipole correction) relaxed up to 6 Å on each side of the interface, and the same atoms of each slab alone, for up to three pairs of endings. The values are those of the pair with the highest work of separation less the cost of its two cuts, which is the potential's less what the bare slabs gain in DFT. Band edges are those of the unstrained bulk crystals in HSE06, plus any spin–orbit shift, lined up by the atoms' potentials in each slab's middle, and followed to the interface along any field there. The spin–orbit shifts of Cd₂GeAs₄ are from r²SCAN in VASP.", "check_against_measurements": {"summary": "The barriers were compared with published measurements on 249 pairs, whatever face was measured and with a pair's two barriers related by its measured gap, and were 0.45 eV off for electrons and 0.53 for holes (root mean square), with the largest misses on wide gaps. Their differences between two substrates under one metal beat predicting none, though for electrons only narrowly without the gaps of over 5 eV, but those between two metals on one substrate didn't: they were 0.44 eV off against 0.38, though 70% of those measured at 0.2 eV or more had the right sign. The works were compared with those of 62 pairs, mostly from liquid drops on ceramics or glass and then raised by 28% (the median by which the solid metals' calculated surface energies exceed their liquids' measured surface tensions), and were 0.76 J/m² too high on average, most of all on nitrides, SiC and diamond, and their differences were worse than predicting none (1.04 against 0.54 J/m²). The dipole is unchecked. Where two metals' barriers were calculated to differ by 0.65 eV or more, the measured difference was typically a third of that, so a ranking of metals is the calculation's, and may not hold in real contacts. The 25 electron barriers that were calculated at 0.6 eV or less, with 1.5 eV or more for holes, were 0.5 eV too low on average. About a fifth of the library was added after this comparison: most of its magnets, ordered alloys and semimetals, every crystal of over 24 atoms, and those with Pr, Nd or a noble gas. Eleven electron barriers with those metals, seven of them Cr's, were then 0.77 eV off, or 0.43 without Cr on BN, which was 2.2 eV too low. Three more were stopped unfinished.", "properties": {"electron barrier": {"bar": "missed, with an error in a change of substrate of 0.63 eV, against a bar of 0.40 and 1.31 for predicting no change", "least_change_taken_as_resolved": "0.65 eV"}, "hole barrier": {"bar": "missed, with an error in a change of substrate of 0.80 eV, against a bar of 0.40 and 1.71 for predicting no change", "least_change_taken_as_resolved": "0.8 eV"}}, "failed": {"a barrier's change between two metals on one substrate": "an error of 0.44 eV, against a bar of 0.40 and 0.38 for predicting no change", "work of separation": "an error in a change of 1.04 J/m², against a bar of 0.45 and 0.54 for predicting no change"}}, "known_limit": "Against measurements of liquid metals on crystals with a gap, this method's works of separation did worse than predicting no change. They are those of ideal, clean faces, and can be many times the measured ones, above all on diamond, SiC and nitrides.", "warnings": ["Only those faces of Cd₂GeAs₄ that have small cells were tried, so it may have one of lower energy.", "Nothing tests how far the two crystals would react in time, or whether this interface could be grown. Other faces, endings or oxygen contents can give very different values."], "caution": "Some of these results are doubtful; see the notes after them.", "substrate": {"formula": "Cd2GeAs4", "space_group": "Pnma", "lattice_lengths_A": [7.23, 7.416, 12.73], "face": "(001)", "cells_in_the_ending": 1, "outer_planes_before_relaxing": "As₂, Cd₂ at 0.6 Å, GeAs at 1.2 Å, As at 1.7 Å", "on_the_relaxed_bare_face": "each element's outermost atom lies at a depth of 0.0 Å for As, 1.2 Å for Cd and 1.3 Å for Ge", "hse06_gap_eV": 0.73, "r2scan_rvv10_gap_without_spin_orbit_coupling_eV": 0.57, "spin_orbit_coupling_included": true, "bare_ionisation_energy_eV": 4.81, "bare_electron_affinity_eV": 4.07}, "film": {"formula": "LaMg2", "space_group": "Fd-3m", "lattice_lengths_A": [8.759, 8.759, 8.759], "face": "(111)", "cells_in_the_ending": 1, "outer_planes_before_relaxing": "La, Mg at 0.6 Å, La at 1.3 Å", "on_the_relaxed_bare_face": "each element's outermost atom lies at a depth of 0.0 Å for La and 0.4 Å for Mg", "note": "The lattice lengths are the unstrained crystal's, and the bare levels the strained film's.", "bare_work_function_eV": 3.13}, "fit": "5 cells of LaMg₂(111) on 3 of Cd₂GeAs₄(001), with [1-21] along [110], in 160.9 Å² and 258 atoms; the film is strained by +0.7% and −3.8% in the plane and +1.2% along its normal", "values": {"electron_barrier_eV": 0.28, "hole_barrier_eV": 0.45, "work_of_separation_J_per_m2": 1.74, "shortest_distance_across_A": 2.57, "interface_dipole_eV": -1.23}, "standard_errors": {}, "definitions": {"electron_barrier_eV": "The substrate's conduction edge less the Fermi level.", "hole_barrier_eV": "The Fermi level less the substrate's valence edge.", "work_of_separation_J_per_m2": "The energy to part the interface into two relaxed slabs, with the film still strained.", "shortest_distance_across_A": "The shortest distance between an atom of the substrate and one of the film.", "interface_dipole_eV": "How far joining raises the film's levels against the substrate's, from where a common vacuum level puts them."}, "search": ["the learned potential PET-MAD, with D3's dispersion, relaxed 32 placings of 2 pairs of endings, and has a work of separation of 1.79 J/m² for this one", "Cd₂GeAs₄ ends, before relaxing and in one cell of its face, in As₂, Cd₂ at 0.6 Å, GeAs at 1.2 Å, As at 1.7 Å", "LaMg₂ ends, before relaxing and in one cell of its face, in La, Mg at 0.6 Å, La at 1.3 Å"], "other_endings": ["in the same DFT with LaMg₂ ending in Mg₃, La at 1.9 Å, Mg at 2.5 Å, which ranks 0.45 J/m² behind: electron barrier 0.49 eV, hole barrier 0.24 eV, dipole −0.69 eV and work of separation 1.28 J/m², with a bare work function of 3.88 eV for LaMg₂ and Mg–As nearest across (its joined cell's furthest atom, of Cd, moved 1.79 Å; less sure, for a rearranged joined cell)"], "bonding": "shortest distance across 2.57 Å (Mg–As, the film's atom first); contacts within 1.17 times their covalent radii and 0.7 Å of both atoms' shortest: Mg–As 3.1 per nm² at 2.57–2.99 Å, La–As 13.7 per nm² at 2.85–3.48 Å, Mg–Cd 3.1 per nm² at 2.86–3.26 Å, La–Cd 8.1 per nm² at 3.17–3.66 Å, La–Ge 1.9 per nm² at 3.21–3.55 Å", "structure": {"cell_A": [[7.23, 7.416, 0.0], [-14.461, 7.416, 0.0], [0.0, 0.0, 51.84]], "symbols": "As As Cd Cd Ge As As As As Ge Cd Cd As As As As Cd Cd Ge As As As As Ge Cd Cd As As As As Cd Cd Ge As As As As Ge Cd Cd As As As As Cd Cd Ge As As As As Ge Cd Cd As As As As Cd Cd Ge As As As As Ge Cd Cd As As As As Cd Cd Ge As As As As Ge Cd Cd As As As As Cd Cd Ge As As As As Ge Cd Cd As As As As Cd Cd Ge As As As As Ge Cd Cd As As As As Cd Cd Ge As As As As Ge Cd Cd As As As As Cd Cd Ge As As As As Ge Cd Cd As As As As Cd Cd Ge As As As As Ge Cd Cd As As As As Cd Cd Ge As As As As Ge Cd Cd As As Mg Mg Mg La Mg La Mg Mg Mg La Mg La Mg Mg Mg La Mg La Mg Mg Mg La Mg La Mg Mg Mg La Mg La Mg Mg Mg La Mg La Mg Mg Mg La Mg La Mg Mg Mg La Mg La Mg Mg Mg La Mg La Mg Mg Mg La Mg La Mg Mg Mg La Mg La Mg Mg Mg La Mg La Mg Mg Mg La Mg La Mg Mg Mg La Mg La Mg Mg Mg La Mg La", "substrate_atoms": 168, "positions_from_the_learned_potential_A": [[-6.95, 11.2, 6.68], [-14.19, 7.35, 6.67], [-11.83, 7.42, 7.81], [-4.6, 11.12, 7.82], [-0.47, 9.27, 7.98], [-7.98, 5.56, 8.02], [-2.85, 9.27, 8.55], [-4.31, 12.98, 9.73], [-6.42, 9.27, 10.1], [-6.69, 12.98, 10.13], [-2.92, 7.63, 10.75], [-2.92, 10.92, 10.75], [-0.33, 11.04, 11.33], [-0.33, 7.5, 11.33], [-3.94, 11.03, 13.21], [-3.94, 7.51, 13.21], [-6.56, 7.61, 13.78], [-6.56, 10.93, 13.78], [-10.27, 5.56, 14.38], [-2.79, 9.27, 14.45], [-7.91, 5.56, 14.92], [-6.56, 9.27, 15.95], [-4.44, 12.98, 16.42], [-4.19, 9.27, 16.49], [-7.9, 7.23, 17.09], [-0.67, 11.31, 17.09], [-3.29, 11.22, 17.66], [-10.52, 7.32, 17.66], [-6.91, 11.22, 19.57], [-14.14, 7.32, 19.57], [-11.51, 7.23, 20.15], [-4.28, 11.31, 20.15], [-0.58, 9.27, 20.75], [-8.06, 5.56, 20.82], [-2.94, 9.27, 21.29], [-4.29, 12.98, 22.31], [-6.4, 9.27, 22.78], [-6.65, 12.98, 22.85], [-2.95, 7.61, 23.46], [-2.95, 10.93, 23.46], [-0.33, 11.03, 24.03], [-0.33, 7.51, 24.03], [-3.89, 10.9, 25.97], [-3.95, 7.44, 26.05], [-6.62, 7.5, 26.52], [-6.5, 11.12, 26.42], [-10.3, 5.5, 27.08], [-2.97, 9.17, 27.48], [-7.98, 5.59, 27.77], [-7.08, 9.43, 28.47], [-4.79, 12.94, 28.83], [-4.8, 9.28, 29.2], [-7.95, 7.3, 30.04], [-6.68, 4.46, 29.92], [-4.27, 11.24, 30.52], [-10.96, 7.01, 30.44], [0.28, 3.78, 6.68], [0.27, 7.35, 6.67], [2.63, 7.42, 7.81], [2.63, 3.7, 7.82], [-7.7, 9.27, 7.98], [-7.98, 12.98, 8.02], [-10.08, 9.27, 8.55], [2.92, 5.56, 9.73], [0.81, 1.85, 10.1], [0.54, 5.56, 10.13], [-10.15, 7.63, 10.75], [-10.15, 10.92, 10.75], [-7.56, 11.04, 11.33], [-7.56, 7.5, 11.33], [3.29, 3.61, 13.21], [-11.17, 7.51, 13.21], [-13.79, 7.61, 13.78], [0.67, 3.52, 13.78], [4.19, 5.56, 14.38], [-10.02, 9.27, 14.45], [-7.91, 12.98, 14.92], [0.68, 1.85, 15.95], [2.79, 5.56, 16.42], [-11.42, 9.27, 16.49], [6.56, 7.23, 17.09], [-7.9, 11.31, 17.09], [-10.52, 11.22, 17.66], [3.94, 7.32, 17.66], [0.33, 3.81, 19.57], [0.33, 7.32, 19.57], [2.95, 7.23, 20.15], [2.95, 3.9, 20.15], [-7.81, 9.27, 20.75], [-8.06, 12.98, 20.82], [-10.17, 9.27, 21.29], [2.94, 5.56, 22.31], [0.83, 1.85, 22.78], [0.58, 5.56, 22.85], [-10.18, 7.61, 23.46], [-10.18, 10.93, 23.46], [-7.56, 11.03, 24.03], [-7.56, 7.51, 24.03], [3.2, 3.62, 25.9], [-11.13, 7.52, 25.93], [-13.72, 7.77, 26.44], [0.6, 3.61, 26.55], [4.15, 5.71, 26.81], [-9.99, 9.33, 27.13], [-7.94, 13.17, 27.29], [0.71, 1.8, 28.8], [3.28, 5.35, 29.04], [-11.27, 9.18, 29.25], [-7.24, 14.15, 29.87], [-8.69, 11.67, 29.36], [-10.09, 10.26, 31.22], [3.96, 7.22, 30.59], [-6.95, 3.78, 6.68], [-6.96, 7.35, 6.67], [-4.6, 7.42, 7.81], [-4.6, 3.7, 7.82], [-0.47, 1.86, 7.98], [-0.75, 5.56, 8.02], [-2.85, 1.85, 8.55], [-4.31, 5.56, 9.73], [0.81, 9.27, 10.1], [-6.69, 5.56, 10.13], [4.31, 7.63, 10.75], [-2.92, 3.51, 10.75], [-0.33, 3.62, 11.33], [6.9, 7.5, 11.33], [-3.94, 3.61, 13.21], [3.29, 7.51, 13.21], [0.67, 7.61, 13.78], [-6.56, 3.52, 13.78], [-3.04, 5.56, 14.38], [-2.79, 1.85, 14.45], [-0.68, 5.56, 14.92], [0.68, 9.27, 15.95], [-4.44, 5.56, 16.42], [3.04, 9.27, 16.49], [-0.67, 7.23, 17.09], [-0.67, 3.9, 17.09], [-3.29, 3.81, 17.66], [-3.29, 7.32, 17.66], [-6.91, 3.81, 19.57], [-6.91, 7.32, 19.57], [-4.28, 7.23, 20.15], [-4.28, 3.9, 20.15], [-0.58, 1.85, 20.75], [-0.83, 5.56, 20.82], [-2.94, 1.85, 21.29], [-4.29, 5.56, 22.31], [0.83, 9.27, 22.78], [-6.65, 5.56, 22.85], [4.28, 7.61, 23.46], [-2.95, 3.52, 23.46], [-0.33, 3.61, 24.03], [6.91, 7.51, 24.03], [-3.93, 3.6, 25.9], [3.11, 7.61, 25.77], [0.5, 7.47, 26.55], [-6.57, 3.66, 26.5], [-3.03, 5.46, 27.17], [-2.73, 1.78, 26.99], [-0.69, 5.47, 27.92], [0.73, 9.27, 28.54], [-4.26, 5.43, 29.26], [3.17, 9.01, 29.04], [-0.99, 9.3, 30.87], [-0.61, 3.79, 30.17], [-3.42, 3.45, 30.45], [-4.96, 7.92, 31.17], [-6.7, 13.26, 45.16], [-4.55, 11.06, 45.17], [4.86, 5.11, 45.15], [-7.44, 10.29, 43.32], [-5.01, 12.79, 42.67], [6.09, 6.4, 42.13], [-3.31, 12.31, 40.18], [-12.71, 7.12, 40.17], [-6.2, 11.56, 40.17], [6.08, 6.35, 38.23], [-7.41, 10.33, 37.61], [-5.0, 12.87, 37.06], [4.46, 6.93, 35.16], [-7.79, 12.09, 35.03], [0.07, 0.22, 34.96], [-5.03, 12.97, 32.99], [-8.37, 13.66, 32.43], [-7.08, 10.14, 31.65], [-3.8, 2.88, 45.16], [5.58, 8.09, 45.17], [0.53, 9.56, 45.15], [2.69, 7.32, 43.32], [-2.12, 2.41, 42.67], [-5.48, 3.44, 42.13], [-0.42, 1.92, 40.18], [-2.59, 4.15, 40.17], [3.92, 8.6, 40.17], [-5.49, 3.38, 38.23], [2.71, 7.36, 37.61], [-2.1, 2.46, 37.05], [-7.16, 3.94, 35.12], [2.31, 9.14, 35.11], [-4.25, 4.62, 34.9], [-2.32, 2.11, 32.88], [-5.66, 3.28, 32.38], [1.01, 6.81, 30.16], [1.98, 4.36, 45.16], [-10.33, 9.57, 45.17], [-0.92, 3.62, 45.15], [1.24, 1.39, 43.32], [3.67, 3.89, 42.67], [0.31, 4.92, 42.13], [-9.09, 10.82, 40.18], [3.2, 5.64, 40.17], [2.48, 2.66, 40.17], [0.3, 4.86, 38.23], [1.27, 1.43, 37.61], [3.71, 3.95, 36.95], [-1.43, 5.3, 35.13], [0.71, 3.11, 35.13], [1.5, 6.13, 35.21], [3.65, 4.03, 33.71], [0.27, 4.81, 32.75], [1.47, 1.67, 31.81], [-8.14, 7.33, 45.16], [-5.99, 5.12, 45.17], [-11.04, 6.59, 45.15], [-1.65, 11.77, 43.32], [-6.45, 6.86, 42.67], [-9.81, 7.89, 42.13], [-4.75, 6.37, 40.18], [-6.93, 8.6, 40.17], [-7.65, 5.63, 40.17], [-9.83, 7.83, 38.23], [-1.62, 11.81, 37.61], [-6.41, 6.93, 37.05], [-11.51, 8.38, 35.13], [-9.38, 6.2, 35.15], [-8.55, 9.12, 35.16], [-6.54, 6.7, 33.2], [-9.67, 8.06, 32.68], [-9.05, 4.88, 31.98], [-2.36, 8.81, 45.16], [-0.21, 6.61, 45.17], [-5.26, 8.07, 45.15], [-3.1, 5.84, 43.32], [-0.67, 8.34, 42.67], [-4.03, 9.37, 42.13], [1.03, 7.86, 40.18], [-1.14, 10.09, 40.17], [-1.86, 7.11, 40.17], [-4.04, 9.31, 38.23], [-3.07, 5.88, 37.61], [-0.65, 8.39, 36.94], [-5.68, 9.87, 35.04], [-3.59, 7.59, 35.12], [-2.84, 10.68, 35.18], [-0.59, 8.3, 33.82], [-3.6, 9.5, 32.68], [-2.69, 6.16, 31.71]], "relaxed_positions_A": [[-6.95, 11.2, 6.68], [-14.19, 7.35, 6.67], [-11.83, 7.42, 7.81], [-4.6, 11.12, 7.82], [-0.47, 9.27, 7.98], [-7.98, 5.56, 8.02], [-2.85, 9.27, 8.55], [-4.31, 12.98, 9.73], [-6.42, 9.27, 10.1], [-6.69, 12.98, 10.13], [-2.92, 7.63, 10.75], [-2.92, 10.92, 10.75], [-0.33, 11.04, 11.33], [-0.33, 7.5, 11.33], [-3.94, 11.03, 13.21], [-3.94, 7.51, 13.21], [-6.56, 7.61, 13.78], [-6.56, 10.93, 13.78], [-10.27, 5.56, 14.38], [-2.79, 9.27, 14.45], [-7.91, 5.56, 14.92], [-6.56, 9.27, 15.95], [-4.44, 12.98, 16.42], [-4.19, 9.27, 16.49], [-7.9, 7.23, 17.09], [-0.67, 11.31, 17.09], [-3.29, 11.22, 17.66], [-10.52, 7.32, 17.66], [-6.91, 11.22, 19.57], [-14.14, 7.32, 19.57], [-11.51, 7.23, 20.15], [-4.28, 11.31, 20.15], [-0.58, 9.27, 20.75], [-8.06, 5.56, 20.82], [-2.94, 9.27, 21.29], [-4.29, 12.98, 22.31], [-6.4, 9.27, 22.78], [-6.65, 12.98, 22.85], [-2.95, 7.61, 23.46], [-2.95, 10.93, 23.46], [-0.33, 11.03, 24.03], [-0.33, 7.51, 24.03], [-3.9, 10.9, 25.97], [-3.93, 7.44, 26.06], [-6.61, 7.56, 26.55], [-6.52, 11.09, 26.47], [-10.29, 5.49, 27.11], [-2.92, 9.19, 27.43], [-7.98, 5.62, 27.79], [-7.03, 9.46, 28.55], [-4.76, 12.89, 28.89], [-4.73, 9.25, 29.25], [-7.94, 7.32, 30.14], [-6.66, 4.46, 29.95], [-4.3, 11.21, 30.63], [-11.0, 7.0, 30.51], [0.28, 3.78, 6.68], [0.27, 7.35, 6.67], [2.63, 7.42, 7.81], [2.63, 3.7, 7.82], [-7.7, 9.27, 7.98], [-7.98, 12.98, 8.02], [-10.08, 9.27, 8.55], [2.92, 5.56, 9.73], [0.81, 1.85, 10.1], [0.54, 5.56, 10.13], [-10.15, 7.63, 10.75], [-10.15, 10.92, 10.75], [-7.56, 11.04, 11.33], [-7.56, 7.5, 11.33], [3.29, 3.61, 13.21], [-11.17, 7.51, 13.21], [-13.79, 7.61, 13.78], [0.67, 3.52, 13.78], [4.19, 5.56, 14.38], [-10.02, 9.27, 14.45], [-7.91, 12.98, 14.92], [0.68, 1.85, 15.95], [2.79, 5.56, 16.42], [-11.42, 9.27, 16.49], [6.56, 7.23, 17.09], [-7.9, 11.31, 17.09], [-10.52, 11.22, 17.66], [3.94, 7.32, 17.66], [0.33, 3.81, 19.57], [0.33, 7.32, 19.57], [2.95, 7.23, 20.15], [2.95, 3.9, 20.15], [-7.81, 9.27, 20.75], [-8.06, 12.98, 20.82], [-10.17, 9.27, 21.29], [2.94, 5.56, 22.31], [0.83, 1.85, 22.78], [0.58, 5.56, 22.85], [-10.18, 7.61, 23.46], [-10.18, 10.93, 23.46], [-7.56, 11.03, 24.03], [-7.56, 7.51, 24.03], [3.21, 3.57, 25.9], [-11.17, 7.48, 25.92], [-13.76, 7.79, 26.49], [0.6, 3.55, 26.56], [4.13, 5.66, 26.85], [-9.97, 9.27, 27.07], [-7.96, 13.16, 27.3], [0.76, 1.8, 28.87], [3.27, 5.28, 29.09], [-11.23, 9.12, 29.24], [-7.18, 14.14, 29.95], [-8.64, 11.75, 29.47], [-10.15, 10.2, 31.2], [3.96, 7.21, 30.54], [-6.95, 3.78, 6.68], [-6.96, 7.35, 6.67], [-4.6, 7.42, 7.81], [-4.6, 3.7, 7.82], [-0.47, 1.86, 7.98], [-0.75, 5.56, 8.02], [-2.85, 1.85, 8.55], [-4.31, 5.56, 9.73], [0.81, 9.27, 10.1], [-6.69, 5.56, 10.13], [4.31, 7.63, 10.75], [-2.92, 3.51, 10.75], [-0.33, 3.62, 11.33], [6.9, 7.5, 11.33], [-3.94, 3.61, 13.21], [3.29, 7.51, 13.21], [0.67, 7.61, 13.78], [-6.56, 3.52, 13.78], [-3.04, 5.56, 14.38], [-2.79, 1.85, 14.45], [-0.68, 5.56, 14.92], [0.68, 9.27, 15.95], [-4.44, 5.56, 16.42], [3.04, 9.27, 16.49], [-0.67, 7.23, 17.09], [-0.67, 3.9, 17.09], [-3.29, 3.81, 17.66], [-3.29, 7.32, 17.66], [-6.91, 3.81, 19.57], [-6.91, 7.32, 19.57], [-4.28, 7.23, 20.15], [-4.28, 3.9, 20.15], [-0.58, 1.85, 20.75], [-0.83, 5.56, 20.82], [-2.94, 1.85, 21.29], [-4.29, 5.56, 22.31], [0.83, 9.27, 22.78], [-6.65, 5.56, 22.85], [4.28, 7.61, 23.46], [-2.95, 3.52, 23.46], [-0.33, 3.61, 24.03], [6.91, 7.51, 24.03], [-3.94, 3.62, 25.91], [3.11, 7.58, 25.78], [0.51, 7.49, 26.57], [-6.59, 3.66, 26.53], [-3.01, 5.46, 27.21], [-2.73, 1.78, 26.96], [-0.66, 5.42, 27.9], [0.75, 9.29, 28.57], [-4.23, 5.45, 29.31], [3.2, 9.03, 29.03], [-1.15, 9.3, 30.81], [-0.61, 3.8, 30.21], [-3.43, 3.46, 30.49], [-4.96, 7.89, 31.23], [-6.7, 13.29, 45.3], [-4.55, 11.08, 45.31], [4.86, 5.13, 45.29], [-7.44, 10.31, 43.46], [-5.01, 12.81, 42.82], [6.09, 6.43, 42.27], [-3.31, 12.33, 40.32], [-12.71, 7.14, 40.32], [-6.2, 11.59, 40.31], [6.08, 6.37, 38.37], [-7.41, 10.35, 37.75], [-4.99, 12.9, 37.2], [4.44, 6.94, 35.27], [-7.79, 12.1, 35.15], [0.05, 0.24, 35.06], [-5.1, 12.97, 33.05], [-8.36, 13.71, 32.51], [-7.1, 10.1, 31.75], [-3.8, 2.9, 45.3], [5.58, 8.11, 45.31], [0.53, 9.58, 45.29], [2.69, 7.35, 43.46], [-2.12, 2.43, 42.82], [-5.48, 3.46, 42.27], [-0.42, 1.95, 40.32], [-2.59, 4.18, 40.32], [3.92, 8.62, 40.31], [-5.49, 3.4, 38.37], [2.71, 7.39, 37.75], [-2.08, 2.47, 37.2], [-7.16, 3.95, 35.2], [2.3, 9.14, 35.23], [-4.25, 4.63, 35.03], [-2.36, 2.12, 32.95], [-5.66, 3.38, 32.48], [0.99, 6.84, 30.17], [1.98, 4.39, 45.3], [-10.33, 9.6, 45.31], [-0.92, 3.65, 45.29], [1.24, 1.41, 43.46], [3.67, 3.91, 42.82], [0.31, 4.94, 42.27], [-9.09, 10.85, 40.32], [3.2, 5.66, 40.32], [2.48, 2.69, 40.31], [0.3, 4.89, 38.37], [1.27, 1.45, 37.75], [3.7, 3.93, 37.14], [-1.42, 5.3, 35.24], [0.72, 3.12, 35.22], [1.53, 6.12, 35.32], [3.71, 4.04, 33.7], [0.28, 4.81, 32.85], [1.43, 1.7, 31.89], [-8.14, 7.35, 45.3], [-5.99, 5.15, 45.31], [-11.04, 6.61, 45.29], [-1.65, 11.8, 43.46], [-6.45, 6.88, 42.82], [-9.81, 7.91, 42.27], [-4.75, 6.4, 40.32], [-6.93, 8.63, 40.32], [-7.65, 5.65, 40.31], [-9.83, 7.85, 38.37], [-1.62, 11.84, 37.75], [-6.41, 6.96, 37.19], [-11.52, 8.39, 35.22], [-9.39, 6.2, 35.23], [-8.55, 9.14, 35.27], [-6.5, 6.79, 33.37], [-9.71, 8.07, 32.77], [-9.06, 4.86, 31.97], [-2.36, 8.84, 45.3], [-0.21, 6.63, 45.31], [-5.26, 8.1, 45.29], [-3.1, 5.86, 43.46], [-0.67, 8.36, 42.82], [-4.03, 9.39, 42.27], [1.03, 7.88, 40.32], [-1.14, 10.11, 40.32], [-1.86, 7.14, 40.31], [-4.04, 9.34, 38.37], [-3.07, 5.9, 37.75], [-0.63, 8.43, 37.14], [-5.68, 9.9, 35.18], [-3.54, 7.61, 35.25], [-2.82, 10.7, 35.26], [-0.57, 8.25, 33.75], [-3.67, 9.46, 32.81], [-2.66, 6.18, 31.82]], "largest_force_eV_per_A": 0.026}, "notes_on_the_results": {"warnings": ["The joined cell has rearranged, moving an atom of Cd in Cd₂GeAs₄ by 2.3 Å and an atom of La in LaMg₂ by 2.6 Å, and another search could end elsewhere.", "The crystals have begun to react or mix, and the values include that. These atoms have lost at least half of their shortest bonds to their own crystal, and are bonded to the other: 1 Cd of Cd₂GeAs₄ (from As to La), 1 As of Cd₂GeAs₄ (from Cd to Mg) and 1 La of LaMg₂ (from Mg to As).", "The comparison with measurements had no search of the whole zone, and took every spin–orbit shift from r²SCAN, so it doesn't test how the edges of Cd₂GeAs₄ are found here."]}, "run_times": ["structure search with the learned potential PET-MAD and D3 (258 atoms): 689 s on 16 vCPUs (AMD EPYC).", "r²SCAN+rVV10 potentials and edges of a bulk crystal in our DFT code (28 atoms): 20 s on 16 vCPUs (AMD EPYC).", "HSE06 band edges of a bulk crystal in our DFT code (28 atoms): 53 s on 60 vCPUs (AMD EPYC).", "r²SCAN+rVV10 relaxation of a slab in our DFT code, 2 runs (258 atoms): 877 to 1,397 s each on 60 vCPUs (Intel Xeon).", "r²SCAN+rVV10 single point of a slab in our DFT code, 2 runs (258 atoms): 466 to 545 s each on 60 vCPUs (Intel Xeon).", "r²SCAN+rVV10 relaxation of a slab in our DFT code, 3 runs (90 to 168 atoms): 66 to 503 s each on 16 vCPUs (AMD EPYC).", "r²SCAN+rVV10 single point of a slab in our DFT code, 3 runs (90 to 168 atoms): 73 to 450 s each on 16 vCPUs (Intel Xeon).", "r²SCAN+rVV10 relaxation of a slab in our DFT code, with no result as it stopped with an error, 4 runs: 371 to 450 s each on 16 vCPUs (AMD EPYC, Intel Xeon).", "HSE06 band edges of Cd₂GeAs₄, at listed points and over the zone, in our DFT code (28 atoms): 30 s on 16 vCPUs (AMD EPYC)."]}